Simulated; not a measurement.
{"formula": "FrCu2IBr2", "space_group": "P2_1/m", "property": "orbital make-up of the electronic states", "method": {"name": "r²SCAN+rVV10, with Löwdin's projections of the states", "program": "our DFT code", "known_error": "In our tests on 61 crystals, our DFT code and VASP agreed within 0.05 eV on a centre and 1 point on a share nine times in ten, but another choice of orbitals often changes a share by 10 to 60% of itself, and typically moves a centre by 0.1 eV, or by 0.3 for an early metal's d and 0.7 for a metal's p."}, "notes": ["Our DFT code projects the states on free atoms' orbitals, made orthogonal by Löwdin's method, and our own script averages over energy, so counts and shares are approximate.", "A shell's centre is the mean energy of the middle 80% of its filled states, over all its element's atoms, and its marks are the means around their 10% and 90% points. Its count includes its share of the bonds, so a formally empty shell has one too.", "Energies are from the valence-band top, and states are counted down to −12 eV, or −17 for I 5p and Br 4p. A shell may have gaps between its marks, so its centre is a mean and needn't be a level. Weight in a distant band can pull a mark far out, and the centre too.", "The shares of the highest filled and the lowest empty state are means over any states that are degenerate with them. Those within 0.3 eV can differ, since a flatter band nearby can outweigh that state.", "These states are calculated without spin–orbit coupling, which would split Br 4p and I 5p.", "The remaining notes are on the crystal's structure and ground state.", "Nearly all the compounds of Fr from which the hull is built are copies of like elements' compounds, so a missing competing phase is likelier than usual.", "r²SCAN+rVV10 puts Cu's and Ag's filled d levels too high, so such a compound's gap is typically 1 to 2 eV too narrow, and can close."], "caution": "Some of these results are doubtful; see the notes after them.", "structure": {"cell": {"a": 7.82, "b": 6.038, "c": 8.124, "beta": 108.02}, "sites": [["Fr", "2e", 0.1486, 0.25, 0.3282], ["Cu", "4f", 0.3819, 0.5304, 0.8543], ["I", "2e", 0.654, 0.25, 0.8808], ["Br", "2e", 0.1333, 0.25, 0.7945], ["Br", "2e", 0.655, 0.25, 0.4072]], "relaxed_in": "r²SCAN+rVV10", "starting_structure": "a guess, made by putting other elements into another crystal's structure, with its cell estimated from like compounds, by learned potentials and a fit to DFT's volumes"}, "values": {"filled_shells": {"Cu 3d": {"electrons_per_atom": 9.9, "centre_eV": -1.43, "lower_mark_eV": -3.3, "upper_mark_eV": -0.5}, "I 5p": {"electrons_per_atom": 5.4, "centre_eV": -3.64, "lower_mark_eV": -5.3, "upper_mark_eV": -0.6}, "Br 4p": {"electrons_per_atom": 5.6, "centre_eV": -3.24, "lower_mark_eV": -4.7, "upper_mark_eV": -1.0}}, "shares_within_0.3_eV_of_the_valence_band_top_percent": {"Cu 3d": 63, "I 5p": 20, "Br 4p": 15, "the rest": 2}, "shares_within_0.3_eV_of_the_conduction_band_bottom_percent": {"I 5p": 10, "Br 4p": 4, "Cu 3d": 2, "the rest": 83}, "shares_of_the_highest_filled_state_percent": {"Cu 3d": 55, "I 5p": 31, "Br 4p": 12, "the rest": 1}, "shares_of_the_lowest_empty_state_percent": {"I 5p": 9, "Br 4p": 2, "Cu 3d": 2, "the rest": 87}}, "ground_state": {"method": "r²SCAN+rVV10", "program": "our DFT code", "energy_above_hull_meV_per_atom": 0, "magnetic_order": "none"}, "notes_on_the_results": {"notes": ["The rest of the states lies in shells that aren't named, such as most elements' outer s, or in no orbital, as between the atoms. At the conduction-band bottom it is so large that the named shells are a poor description. Most metals' empty p shells aren't projected on, so their neighbours' counts and shares take in part of that weight."]}, "run_times": {"this_property": ["Our DFT code, r²SCAN+rVV10 single point with density of states (12 atoms, 4×4×4 k-mesh, 504-point k-mesh for the density of states): 60 s on 16 vCPUs (Intel Xeon)."]}}